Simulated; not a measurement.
{"film": "amorphous In–Ga–Mg oxide (In:Ga:Mg = 1:1:1)", "defect": "an oxygen vacancy", "series": "Oxygen vacancies in amorphous In–Ga–Mg oxide (In:Ga:Mg = 1:1:1), from site to site", "method": "Plane-wave PAW DFT in our DFT code, at the one k-point (¼, ¼, ¼) and at the film's own fixed lattice. r²SCAN found the structures, with the middle of a smooth cutoff at 330 eV in the searches and then at 540 eV. HSE06, DD-PBE0 and HISS are single points at those structures, at 510 eV. DD-PBE0 has 1/ε∞ = 0.3 of exact exchange, by the film's calculated ε∞, and HISS is a double range-separated hybrid. An even number of electrons was relaxed without spin, and then tested for a lower magnetic state in r²SCAN, but in the hybrids only at saddles with a narrow gap. \"HSE06, relaxed\" is no single point, but has each structure converged again in HSE06. At each charge DFT relaxed starting structures about the site, and for a full shell that stayed there a learned potential proposed more. The lowest form at the site was taken, which needn't be the lowest in the cell. Where hops were searched, it then settled, step by step, into any lower minimum that it reaches with its electrons kept, either over less than 0.2 eV or, if that minimum is no hop away, by a way no higher than its lowest hop. Values are for the settled form unless they say otherwise. A vacancy lies at that O site of the perfect film which is left over when all O are matched to those by the least movement, so it can move while trapped electrons stay on some of the same metals. An ionised one often settles at another site, and its main level then includes that move. Annealing, which wasn't done, would let an ionised one find lower sites and the glass close up further about it, and so raise its levels. Where no other start held two electrons, some moved metals or an O by 1 to 3 Å to make room for them, and how fast such a form arises is unknown. A hop moves an O or H by over 1.5 Å to another site, or changes what an H is bonded to. It keeps any trapped electrons at every minimum and saddle on its way, and in r²SCAN has a barrier back of at least 0.15 eV. Its barrier is r²SCAN's highest saddle over the start, with no zero-point energy or correction for images. Where it has several, those within 0.1 eV of that one were tested too, and some lower ones, as where its prefactor is large. Its rate adds the waiting time over any of them that lengthens the wait by a quarter or more in some method. An untested one may still be the slowest. A rate is along that one way, and counts no time in any minimum but the start. A hop's end may fall further. A single hop may be undone, so these aren't the activation energies of diffusion. Climbing-image nudged elastic bands (NEBs) ran towards the likeliest neighbouring minima. A saddle was sought at each hump, and any that converged was relaxed down both sides, until saddles, or NEBs with no hump, joined the two ends, or a few rounds had run. The lowest hops found are given, with each sort of end in turn. Rates are from harmonic transition-state theory with quantum modes and no thermal expansion, times Skodje and Truhlar's tunnelling factor for a parabolic barrier. A prefactor is one saddle's rate divided by exp(−barrier/kT), so it includes the zero-point energy, which the barrier leaves out. Every method's rate has r²SCAN's prefactor, in which any other mode within 15 cm⁻¹ of zero counts as 15. The modes are the whole cell's, at the lower cutoff. Structures and charges are r²SCAN's. A metal counts as bonded to O and to H within 2.65 and 2.45 Å for In, 2.35 and 2.2 Å for Ga and 2.65 and 2.45 Å for Mg. A bond to O is broken or made if it passes that by 0.15 Å on both sides. Coordinates are in Å from the O, the vacant site, the H or the middle of two H.", "film's_making": "The film is modelled by 6 cubic and periodic cells of 154 atoms, with no surface and no hydrogen of their own. They're fully oxidised (In at +3, Ga at +3, Mg at +2), so no cation dopes them, and they have no carriers. A learned potential cooled each from a melt, at 30 K/ps from 1,900 to 700 K, at no pressure. Its cations began mixed at random, and cells so small can't show whether they would separate. r²SCAN relaxed the cells to zero pressure, though a cube keeps a shear stress, mostly of 1 to 2 GPa, and aged them: it put a vacancy (neutral, and +2) or a proton at each O, or a hydride beside each metal atom, relaxed, undid that and relaxed again, and kept forms that were over 0.04 eV lower with no O–O or metal–metal bond. A wider search can still find lower ones. A sputtered or ALD film isn't made so, and its structure may differ.", "known_errors": "A random sample of defects was repeated, across some tens of amorphous oxides of In or Sn with various other cations. At the same structures, 55 r²SCAN barriers differed in VASP by 0.04 eV (root mean square; 5% of their mean). Against the RPA at the same structures, 227 barriers differed by 14% of their mean in r²SCAN, 8% in HSE06, 7% in DD-PBE0 and 18% in HISS (root mean squares). On average r²SCAN's were 7% lower, and HISS's 7% higher. The following tests are of the same methods in amorphous In–Ga–Zn oxides, and not in this film. At 34 sites r²SCAN's search was repeated with twice the effort and another seed. Of their 50 lowest barriers, 37 stayed within 0.05 eV. The rest moved by a median of 24%, and three several-fold, mostly as the defect began in another form. At the full cutoff and with opposite finite differences, 12 hops' r²SCAN prefactors moved by 0.08 of a decade (root mean square; 20%), but the harmonic approximation itself wasn't tested. Converged again in cells eight times as large, in r²SCAN at the lower cutoff, 61 barriers moved by 0.10 eV (root mean square; 12% of their mean), and most where the defect rearranges the film widely. Nine more had saddles whose filled level lay over r²SCAN's conduction edge or within 0.3 eV of it, and at least four of those ionised. Even with their electrons kept at the defect, the nine fell by 25% on average (17% in HSE06 at those structures), and two by over 75%. ", "lab_check": "Nothing that this method gives for defects in this film has been checked against measurements. Against six measured amorphous oxides with Sn or Mg, HSE06's gaps were on average 31% too narrow, and HISS's and DD-PBE0's 12 and 15% off (root mean squares). What follows is of the same method in oxides of In, Ga and Zn alone. We found no measured barrier or rate that is known to be this defect's, so these values are unchecked. Models of films' anneals and transistors' drift that were built on like calculations have missed their tests against measurements.", "cell": {"atoms": "In22 Ga22 Mg22 O88", "side_Å": 12.36, "film's_density_g/cm³": 5.2}, "site": "cell 3, site 72 (InGaMg), an O that was chosen at random, apart from its cell's others", "charges": [{"charge": "+2", "start": {"vacant_O_site_in_the_perfect_film": {"its_metals_(and_how_many_O_each_has)": "Ga at 1.78 Å (4 O), Mg at 1.91 Å (4 O), In at 2.15 Å (5 O)", "Bader_charge_e": -1.41, "electron's_potential_energy_over_the_mean_at_O_eV": 0.25}}, "search": "12 relaxations at neighbouring places, 43 NEBs and 44 saddles", "hops": [{"hop": "the vacancy moves", "saddles_on_the_way": 3, "at_the_highest": "a rearrangement on the way", "film's_change": {"furthest_move": "O by 1.74 Å", "move_over_0.5_Å": "2 O, 2 Mg, 1 In and 2 Ga", "bonds_broken": "3 In–O, 4 Ga–O and 2 Mg–O", "bonds_made": "3 In–O, 3 Ga–O and 1 Mg–O"}, "saddle": {"its_unstable_mode_moves_most": "O", "moving_O's_metals": "Mg at 2.01 Å (5 O), Ga at 2.06 Å (5 O), In at 2.17 Å (5 O)", "atoms_within_3.5_Å_of_the_moving_O_xyz": "O 0.00 0.00 0.00; Mg -0.32 -0.64 1.87; Ga -1.67 0.68 -1.00; In 0.29 -1.68 -1.34; Ga 2.31 0.40 0.62; O -0.86 -0.25 -2.51; O 1.64 -0.08 2.22; O -1.21 2.52 -1.23; In 0.81 2.79 -1.04; O 2.29 2.15 0.20; O -0.50 -2.66 1.66; O 1.85 -2.69 -0.04; O -2.95 1.45 0.33; O -1.27 -2.95 -1.31", "imaginary_wavenumber_cm⁻¹": 96}, "end": {"metals_about_the_emptied_site": "In3Ga"}, "end_over_the_start_eV": {"r²SCAN": -0.07, "HSE06": -0.09, "DD-PBE0": -0.05, "HISS": -0.05}, "barrier_eV": {"r²SCAN": 0.43, "HSE06": 0.48, "DD-PBE0": 0.55, "HISS": 0.65, "HSE06, relaxed": 0.47}, "barrier's_range_across_methods": {"eV": 0.22, "percent_of_their_mean": 42}, "zero-point_change_eV": -0.08, "other_saddles_that_slow_it": [{"over_r²SCAN's_highest_eV": {"r²SCAN": -0.07, "HSE06": -0.05, "DD-PBE0": -0.07, "HISS": -0.1}, "imaginary_wavenumber_cm⁻¹": 69, "zero-point_change_eV": -0.06, "prefactor_THz": {"100 °C": 73.0, "250 °C": 58.0, "400 °C": 53.0}}, {"over_r²SCAN's_highest_eV": {"r²SCAN": -0.1, "HSE06": -0.14, "DD-PBE0": -0.2, "HISS": -0.29}, "imaginary_wavenumber_cm⁻¹": 125, "zero-point_change_eV": -0.03, "prefactor_THz": {"100 °C": 17.0, "250 °C": 16.0, "400 °C": 16.0}}], "rates": {"100 °C": {"prefactor_THz": 160.0, "log10_of_the_rate_per_second": {"r²SCAN": 8.2, "HSE06": 7.6, "DD-PBE0": 6.6, "HISS": 5.4, "HSE06, relaxed": 7.6}, "range_in_decades": 2.8}, "250 °C": {"prefactor_THz": 120.0, "log10_of_the_rate_per_second": {"r²SCAN": 9.6, "HSE06": 9.2, "DD-PBE0": 8.5, "HISS": 7.8, "HSE06, relaxed": 9.2}, "range_in_decades": 1.8}, "400 °C": {"prefactor_THz": 100.0, "log10_of_the_rate_per_second": {"r²SCAN": 10.4, "HSE06": 10.1, "DD-PBE0": 9.6, "HISS": 9.0, "HSE06, relaxed": 10.1}, "range_in_decades": 1.3}}, "notes": ["At the end, relaxing in HSE06 led to another structure, with a move of 0.7 Å, so that has no value.", "Its rates count the other saddles given too, while the barrier and the prefactor beside them are those of r²SCAN's highest alone. A height over it is from single points at both saddles, as the search left them, with spin tested only at a narrow gap. Relaxed HSE06 takes HSE06's."]}, {"hop": "the vacancy moves", "saddles_on_the_way": 4, "film's_change": {"furthest_move": "O by 2.50 Å", "move_over_0.5_Å": "4 O, 2 Mg, 1 In and 2 Ga", "bonds_broken": "3 In–O, 3 Ga–O and 2 Mg–O", "bonds_made": "2 In–O, 1 Ga–O and 2 Mg–O"}, "saddle": {"its_unstable_mode_moves_most": "O", "moving_O's_metals": "Ga at 1.75 Å (4 O), In at 2.07 Å (5 O)", "atoms_within_3.5_Å_of_the_moving_O_xyz": "O 0.00 0.00 0.00; Ga -1.15 1.20 0.55; In 1.47 -1.43 0.29; O 2.54 0.44 0.47; O -0.06 -2.75 0.22; O -2.79 0.41 -0.12; O -0.26 2.86 0.38; In 1.79 2.56 0.38; In 0.19 1.31 -2.86; O 1.80 2.01 -1.73; O -2.19 1.91 1.92", "imaginary_wavenumber_cm⁻¹": 136}, "end": {"metals_about_the_emptied_site": "In3"}, "end_over_the_start_eV": {"r²SCAN": -1.07, "HSE06": -1.17, "DD-PBE0": -1.22, "HISS": -1.36, "HSE06, relaxed": -1.21}, "barrier_eV": {"r²SCAN": 0.88, "HSE06": 0.86, "DD-PBE0": 0.85, "HISS": 0.8, "HSE06, relaxed": 0.86}, "barrier's_range_across_methods": {"eV": 0.08, "percent_of_their_mean": 9}, "zero-point_change_eV": 0.0, "rates": {"100 °C": {"prefactor_THz": 9.3, "log10_of_the_rate_per_second": {"r²SCAN": 1.1, "HSE06": 1.4, "DD-PBE0": 1.4, "HISS": 2.2, "HSE06, relaxed": 1.4}, "range_in_decades": 1.1}, "250 °C": {"prefactor_THz": 10.0, "log10_of_the_rate_per_second": {"r²SCAN": 4.5, "HSE06": 4.7, "DD-PBE0": 4.8, "HISS": 5.3, "HSE06, relaxed": 4.8}, "range_in_decades": 0.8}, "400 °C": {"prefactor_THz": 11.0, "log10_of_the_rate_per_second": {"r²SCAN": 6.4, "HSE06": 6.6, "DD-PBE0": 6.6, "HISS": 7.0, "HSE06, relaxed": 6.6}, "range_in_decades": 0.6}}}, {"hop": "the vacancy moves", "saddles_on_the_way": 3, "film's_change": {"furthest_move": "O by 3.08 Å", "move_over_0.5_Å": "5 O, 2 Mg, 1 In and 2 Ga", "bonds_broken": "3 In–O, 3 Ga–O and 3 Mg–O", "bonds_made": "2 In–O, 1 Ga–O and 1 Mg–O"}, "saddle": {"its_unstable_mode_moves_most": "O", "moving_O's_metals": "Ga at 1.80 Å (4 O), Mg at 2.14 Å (6 O), In at 2.19 Å (6 O)", "atoms_within_3.5_Å_of_the_moving_O_xyz": "O 0.00 0.00 0.00; Ga 0.21 -0.44 -1.73; Mg 0.20 2.13 -0.01; In -1.19 0.26 1.82; O 0.70 1.40 2.02; O 0.78 1.43 -2.01; Mg 1.77 -1.61 1.15; O -1.10 -1.87 1.55; O -1.56 -1.26 -2.00; O 2.66 -1.18 -0.77; Ga -2.89 -0.64 -0.77; O -3.19 0.16 0.88; O -1.40 2.83 -1.17", "imaginary_wavenumber_cm⁻¹": 122}, "end": {"metals_about_the_emptied_site": "InGa2Mg"}, "end_over_the_start_eV": {"r²SCAN": -0.74, "HSE06": -0.81, "DD-PBE0": -0.83, "HISS": -0.95, "HSE06, relaxed": -0.83}, "barrier_eV": {"r²SCAN": 1.05, "HSE06": 1.05, "DD-PBE0": 1.09, "HISS": 1.09, "HSE06, relaxed": 1.04}, "barrier's_range_across_methods": {"eV": 0.05, "percent_of_their_mean": 5}, "zero-point_change_eV": -0.05, "rates": {"100 °C": {"prefactor_THz": 73.0, "log10_of_the_rate_per_second": {"r²SCAN": -0.4, "HSE06": -0.3, "DD-PBE0": -0.8, "HISS": -0.9, "HSE06, relaxed": -0.2}, "range_in_decades": 0.7}, "250 °C": {"prefactor_THz": 63.0, "log10_of_the_rate_per_second": {"r²SCAN": 3.6, "HSE06": 3.7, "DD-PBE0": 3.3, "HISS": 3.3, "HSE06, relaxed": 3.8}, "range_in_decades": 0.5}, "400 °C": {"prefactor_THz": 59.0, "log10_of_the_rate_per_second": {"r²SCAN": 5.9, "HSE06": 5.9, "DD-PBE0": 5.6, "HISS": 5.6, "HSE06, relaxed": 6.0}, "range_in_decades": 0.4}}}]}, {"charge": "0", "start": {"vacant_O_site_in_the_perfect_film": {"its_metals_(and_how_many_O_each_has)": "Ga at 1.78 Å (4 O), Mg at 1.91 Å (4 O), In at 2.15 Å (5 O)", "Bader_charge_e": -1.41, "electron's_potential_energy_over_the_mean_at_O_eV": 0.25}, "trapped_electrons": {"of_the_highest_filled_level": "Ga with 3 O has 30% (and gains 1.07 e), Mg with 4 O has 8% (and gains 0.03 e), In with 4 O has 7% (and gains 0.20 e)", "closest_of_those_metals": "Ga–In at 2.96 Å, against 3.25 in the perfect film"}}, "search": "13 relaxations at neighbouring places, 15 NEBs and 15 saddles", "ionising": "It can give electrons to the conduction band. In r²SCAN the lowest such way found has its top 1.15 eV over the start. That is only an upper bound, and has no rate, since the band lies well over its true edge at this k-point. That way is lower than any hop that was found at this charge, so in r²SCAN it would probably ionise first.", "hops": [{"hop": "the vacancy moves", "saddles_on_the_way": 1, "film's_change": {"furthest_move": "O by 2.35 Å", "move_over_0.5_Å": "1 O", "bonds_broken": "2 In–O and 1 Ga–O", "bonds_made": "1 Ga–O and 1 Mg–O"}, "saddle": {"its_unstable_mode_moves_most": "O", "moving_O's_metals": "Ga at 2.10 Å (4 O), Mg at 2.11 Å (4 O), In at 2.16 Å (4 O)", "atoms_within_3.5_Å_of_the_moving_O_xyz": "O 0.00 0.00 0.00; Ga 2.00 0.25 0.60; Mg -0.45 -0.67 1.95; In -0.10 -1.57 -1.48; Ga -2.20 0.72 -0.55; In 0.48 2.52 -0.87; O 1.45 -0.11 2.32; O 2.05 2.09 0.36; O -1.57 2.45 -0.99; O -0.75 -2.67 1.76; O -1.25 -0.81 -3.08; O 0.49 1.76 -2.90", "imaginary_wavenumber_cm⁻¹": 288}, "end": {"trapped_electrons": {"of_the_highest_filled_level": "Ga with 3 O has 20% (and gains 0.59 e), In with 4 O has 13% (and gains 0.40 e), In with 4 O has 7% (and gains 0.21 e)", "closest_of_those_metals": "Ga–In at 3.00 Å, against 3.54 in the perfect film"}, "metals_about_the_emptied_site": "In3Ga"}, "end_over_the_start_eV": {"r²SCAN": -0.04, "HSE06": -0.04, "DD-PBE0": -0.01, "HISS": 0.06, "HSE06, relaxed": -0.04}, "barrier_eV": {"r²SCAN": 1.21, "HSE06": 1.38, "DD-PBE0": 1.59, "HISS": 1.9, "HSE06, relaxed": 1.38}, "barrier's_range_across_methods": {"eV": 0.7, "percent_of_their_mean": 47}, "zero-point_change_eV": -0.09, "rates": {"100 °C": {"prefactor_THz": 1500.0, "log10_of_the_rate_per_second": {"HSE06": -3.5, "DD-PBE0": -6.3, "HISS": -10.5, "HSE06, relaxed": -3.4}, "range_in_decades": 7.1}, "250 °C": {"prefactor_THz": 1100.0, "log10_of_the_rate_per_second": {"HSE06": 1.7, "DD-PBE0": -0.2, "HISS": -3.3, "HSE06, relaxed": 1.8}, "range_in_decades": 5.1}, "400 °C": {"prefactor_THz": 970.0, "log10_of_the_rate_per_second": {"HSE06": 4.7, "DD-PBE0": 3.1, "HISS": 0.7, "HSE06, relaxed": 4.7}, "range_in_decades": 4.0}}, "notes": ["At the saddle, in r²SCAN, the highest filled level lies over the conduction edge or within 0.3 eV of it, so in a larger cell the band may take its electrons."]}], "notes": ["The search went on past any minimum in which its electrons stayed on the same two metals, or in the same lone pair of a Sn, Sb or Ge, and counted that as its own site."]}], "note_on_the_runs": "A run of rough relaxations has up to four, with the time of all and the steps of the longest.", "run_times": ["rough r²SCAN relaxations of a search, in our DFT code, 7 runs (153 atoms): 65 to 1,144 s each on 4 vCPUs (AMD EPYC, AMD EPYC 9755, Intel Xeon).", "rough r²SCAN bands, with their saddles and descents, in our DFT code, 58 runs (153 atoms): 119 to 3,102 s each on 4 vCPUs (AMD EPYC, AMD EPYC 9755, Intel Xeon).", "r²SCAN saddle search and single point, in our DFT code, 5 runs (153 atoms): 167 to 304 s each on 8 vCPUs (AMD EPYC, AMD EPYC 9755).", "single points in HSE06, DD-PBE0, HISS, with the search for lower states, in our DFT code, 8 runs (153 atoms): 35 to 146 s each on one H100.", "HSE06 saddle search and single point, in our DFT code, 4 runs (153 atoms): 27 to 29 s each on one H100.", "r²SCAN relaxation and single point, in our DFT code, 4 runs (153 atoms): 161 to 221 s each on 8 vCPUs (AMD EPYC, AMD EPYC 9755).", "HSE06 relaxation and single point, in our DFT code, 4 runs (153 atoms): 20 to 22 s each on one H100.", "the whole cell's rough r²SCAN force constants, by finite differences, in our DFT code, 8 runs (153 atoms): 138 to 183 s each on one H100.", "single points in r²SCAN, HSE06, DD-PBE0, HISS, with the search for lower states, in our DFT code, 3 runs (153 atoms): 37 to 42 s each on one H100."]}